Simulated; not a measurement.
{"material": "amorphous Si₄₉Al₄₃Ta₈ oxynitride with 30% N", "family": "silicate, aluminate and oxynitride glasses", "design": {"Al": 43, "Mg": 0, "Sr": 0, "La": 0, "Y": 0, "Sc": 0, "Ta": 8, "Ti": 0, "nitrogen": 30}, "nominal_atomic_percent": {"Si": 18.94, "Al": 16.62, "Ta": 3.09, "O": 42.94, "N": 18.4}, "method": "One small cell of this glass, which a learned potential quenched from the melt. r²SCAN in the DFT code relaxed the atoms without spin, in a cell whose volume the potential had set, and HSE06 was run on the result. A gap lies between a cell's highest filled and lowest empty levels at Γ, so tail and defect states count. The formation energy is from the elements' crystals and O₂ and N₂ molecules, with no correction. The quench is many orders of magnitude faster than any real melt's, and the glass has no hydrogen or pores, so a deposited film may be denser or lighter. This composition may crystallise, unmix or lose nitrogen when it is really melted.", "check_against_measurements": "None of these values has been checked against measurements.", "atoms_in_the_cell": {"Al": 13, "N": 15, "O": 34, "Si": 16, "Ta": 2}, "shows_crystalline_order": false, "formation_energy_ev_per_atom": -2.353, "r2scan_gap_ev": 3.249, "hse06_gap_ev": 4.209, "relaxation": {"converged": true, "steps": 8, "energy_change_ev": -0.151, "largest_force_left_ev_per_angstrom": 0.053}, "structure_from_the_learned_potential": {"cubic_cell_side_angstrom": 10.025, "positions_angstrom": {"Al": [[0.194, 5.708, 1.448], [1.696, 7.251, 7.198], [0.535, 7.908, 3.018], [2.996, 7.972, 4.426], [1.205, 9.809, 5.481], [8.27, 0.048, 4.424], [7.608, 6.83, 3.346], [2.023, 0.951, 9.626], [2.085, 5.055, 3.898], [9.747, 4.863, 6.288], [7.181, 3.044, 9.157], [7.164, 8.783, 8.843], [5.396, 1.174, 2.342]], "N": [[5.221, 4.859, 6.268], [2.124, 9.748, 0.985], [8.833, 1.817, 4.394], [0.471, 3.698, 7.547], [5.193, 0.02, 0.803], [1.677, 9.325, 3.748], [6.044, 2.894, 2.824], [7.218, 0.662, 2.692], [6.775, 4.753, 8.625], [1.362, 2.006, 2.695], [6.907, 7.998, 2.047], [8.838, 2.473, 9.562], [0.828, 3.901, 4.88], [8.24, 9.634, 0.103], [3.916, 4.797, 3.732]], "O": [[1.05, 7.311, 1.329], [3.645, 3.27, 1.578], [9.534, 9.263, 5.685], [4.36, 7.11, 5.161], [1.383, 1.411, 5.961], [10.006, 6.703, 6.524], [2.227, 8.518, 6.115], [1.53, 2.788, 0.064], [5.383, 5.14, 1.288], [8.931, 3.389, 2.591], [2.531, 5.805, 6.704], [3.938, 4.923, 8.674], [6.881, 0.332, 5.568], [4.048, 8.2, 2.932], [9.968, 4.92, 9.973], [8.332, 0.628, 7.722], [6.721, 2.616, 7.241], [0.582, 0.592, 8.797], [3.029, 3.293, 6.666], [6.368, 5.721, 3.844], [9.25, 6.426, 2.735], [1.452, 4.62, 2.184], [3.601, 7.34, 0.406], [7.965, 7.641, 4.866], [3.794, 0.897, 2.983], [1.675, 6.759, 3.959], [7.924, 7.981, 7.53], [9.172, 9.126, 2.874], [1.657, 7.843, 8.829], [6.013, 7.548, 9.487], [5.779, 2.296, 9.775], [5.971, 0.16, 8.177], [8.022, 4.751, 6.139], [3.555, 1.081, 8.845]], "Si": [[2.274, 0.424, 2.618], [9.077, 0.809, 9.188], [5.03, 0.929, 9.413], [6.698, 4.346, 6.928], [8.793, 7.851, 6.211], [2.11, 8.116, 0.332], [1.461, 2.952, 6.347], [7.918, 9.387, 1.781], [4.836, 4.062, 2.48], [6.948, 0.969, 7.004], [0.141, 3.507, 9.214], [2.037, 3.165, 1.632], [5.013, 5.714, 4.733], [3.677, 4.726, 7.058], [0.058, 2.722, 3.693], [7.676, 2.341, 3.109]], "Ta": [[5.408, 5.715, 9.549], [5.074, 8.25, 1.427]]}}, "structure_relaxed_by_dft": {"cubic_cell_side_angstrom": 10.025, "positions_angstrom": {"Al": [[0.188, 5.71, 1.443], [1.702, 7.257, 7.202], [0.526, 7.919, 3.026], [2.999, 7.995, 4.437], [1.2, 9.811, 5.477], [8.267, 0.073, 4.418], [7.597, 6.82, 3.341], [2.04, 0.935, 9.626], [2.084, 5.072, 3.896], [9.746, 4.861, 6.293], [7.194, 3.042, 9.165], [7.179, 8.752, 8.864], [5.392, 1.167, 2.376]], "N": [[5.215, 4.868, 6.259], [2.157, 9.748, 0.985], [8.823, 1.829, 4.371], [0.479, 3.692, 7.542], [5.181, 0.008, 0.828], [1.676, 9.333, 3.742], [6.048, 2.9, 2.796], [7.212, 0.668, 2.697], [6.75, 4.747, 8.629], [1.359, 2.017, 2.696], [6.899, 7.982, 2.059], [8.854, 2.476, 9.574], [0.825, 3.92, 4.881], [8.247, 9.632, 0.111], [3.91, 4.803, 3.725]], "O": [[1.053, 7.319, 1.336], [3.642, 3.287, 1.546], [9.527, 9.243, 5.678], [4.359, 7.111, 5.143], [1.37, 1.416, 5.958], [10.016, 6.698, 6.538], [2.223, 8.528, 6.123], [1.532, 2.792, 0.063], [5.395, 5.148, 1.283], [8.927, 3.418, 2.581], [2.526, 5.81, 6.675], [3.922, 4.971, 8.648], [6.869, 0.304, 5.572], [4.07, 8.286, 2.959], [9.963, 4.94, 9.949], [8.351, 0.626, 7.719], [6.74, 2.601, 7.249], [0.592, 0.591, 8.81], [3.033, 3.29, 6.65], [6.365, 5.687, 3.824], [9.254, 6.418, 2.741], [1.46, 4.633, 2.172], [3.603, 7.306, 0.43], [7.948, 7.558, 4.892], [3.778, 0.949, 2.997], [1.683, 6.775, 3.959], [7.935, 7.957, 7.543], [9.152, 9.123, 2.894], [1.683, 7.855, 8.837], [5.988, 7.534, 9.475], [5.814, 2.262, 9.779], [5.982, 0.14, 8.18], [8.02, 4.721, 6.16], [3.571, 1.096, 8.854]], "Si": [[2.282, 0.432, 2.619], [9.079, 0.804, 9.185], [5.046, 0.9, 9.418], [6.678, 4.327, 6.92], [8.793, 7.837, 6.211], [2.126, 8.112, 0.345], [1.462, 2.956, 6.326], [7.893, 9.373, 1.792], [4.822, 4.049, 2.486], [6.959, 0.953, 6.998], [0.153, 3.513, 9.216], [2.033, 3.174, 1.633], [5.014, 5.722, 4.71], [3.662, 4.733, 7.037], [0.045, 2.741, 3.68], [7.682, 2.35, 3.085]], "Ta": [[5.385, 5.709, 9.546], [5.043, 8.249, 1.44]]}}, "run_times": ["a learned potential's quench at 7 K/ps in LAMMPS, 4 melts to a run, 4 runs (398 to 401 atoms): 4,377 to 4,471 s each on 4 vCPUs (AMD EPYC).", "a learned potential's quench of 6 small cells in LAMMPS (80 atoms): 248 s on 4 vCPUs (AMD EPYC).", "r²SCAN relaxation, 6 runs (78 to 83 atoms): 32 to 71 s each on 16 vCPUs (AMD EPYC, Intel Xeon).", "r²SCAN single point, 6 runs (78 to 83 atoms): 8 to 21 s each on 16 vCPUs (Intel Xeon).", "HSE06 single point, 6 runs (78 to 83 atoms): 16 to 36 s each on 16 vCPUs (AMD EPYC, Intel Xeon)."]}